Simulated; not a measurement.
{"reaction": "Ru(dmbd)(CO)2 + Si(NH2)4 → RuH(NHSi(NH2)3)(dmbd)(CO)2", "site": "Si(NH2)4 stands for an amino group. The surface is silicon nitride.", "fragment": "Ru(dmbd)(CO)2 is a fragment of the precursor Ru(dmbd)(CO)3, and the cost of making it is left out.", "what": "Oxidative addition. It breaks H–N, and makes Ru–H and Ru–N.", "abbreviations": {"dmbd": "2,3-dimethylbutadiene, C6H10"}, "about": "In area-selective deposition, unwanted growth often starts at a few sites or flaws of the surface that should stay bare. This is one first reaction at such a site, of a precursor, a fragment of one, an inhibitor, a co-reactant or a by-product. The second reactant is a small molecule that stands for one site of a surface, and its other groups only cap the bonds that would go on into the solid. It's free in the gas, so it lacks the solid's stiffness, crowding and neighbouring sites, and a cap that bends round and binds can set a value or a trend. Each molecule is taken as a monomer, though some dimerise, as many of Al's do. The entropies and rates are those of two free molecules, so they don't give a chance of sticking to a surface. The reaction was listed by rule, so the same pair may react faster in another way, and its molecules may never have been made. A complex may be held by a cap, and needn't be the lowest. Formulas show which atoms were joined at the start, and no multiple bonds.", "method": {"program": "PySCF 2.15.1, in Gaussian basis sets with density fitting. Elements beyond Kr have scalar-relativistic core potentials, and lighter ones no relativity.", "search": "The learned potential OrbMol-v2 searched each molecule's shapes, conformers and spins. It sought the path from random guesses with the bonds half made, and by drawing the free molecules together, and followed each saddle down on both sides. Isomers of one complex are taken to interconvert freely.", "structures": "The lowest few forms of each molecule and the lowest path's saddles were relaxed in ωB97X-D3(BJ), in def2-TZVP with def2-SVP on C and H. So were that path's intermediates, and the reactants' complex and the deepest one where the potential binds them by over 34 kJ/mol, in one whole spin. That functional also gave the harmonic vibrations (by finite differences), the dipoles, the Mayer bond orders and the Hirshfeld charges, whose free atoms are spherical, spin-restricted Hartree–Fock ones.", "energies": "Single points on those structures in def2-TZVPD, with no counterpoise correction. ωB97M-V is the main method, and each molecule has the spin that is lowest in it. Open shells are unrestricted, and so is a singlet saddle, pair's complex or molecule with a partly filled d shell, where ωB97X-D3(BJ) finds that lower. Those states were tested for stability only in that functional, from which the others start. The d⁰ molecules of Cr, Ru and Os were tested too, unless a doubt says otherwise, but are taken as open shells only where all four functionals prefer that by 8 kJ/mol or more, since exact exchange favours it. Other singlet molecules are restricted and untested. r²SCAN has no exact exchange, and usually puts barriers too low. Spin–orbit coupling is left out, but for the levels of free O, OH and halogen atoms, which are from separate first-order PBE0 runs in our DFT code.", "thermal_terms": "Ideal gases at 1 bar, of rigid rotors with unscaled harmonic vibrations, each in one conformer. The entropy of modes under about 100 cm⁻¹ is damped by Grimme's formula. All the methods share these terms.", "rates": "Transition-state theory from the free reactants over each saddle, with Eckart's tunnelling. That is in series with their meeting, as hard spheres 5 Å across, and with the products' parting, by detailed balance with such a meeting (or for a single product, with its falling apart at kT/h). They're forward rates, in the limit of high pressure, with any complex in a steady state. An error of 10 kJ/mol changes one eightfold at 300 °C. The shared entropies' error can be tenfold too, and isn't in the spread."}, "known_errors": ["Against measurements on small molecules, ωB97M-V missed three of our five marks. Its reaction enthalpies are off by 7 kJ/mol on average (8%) in 27 cases with no transition metal, which passed, and by 20 (24%) in 14 with one, which missed. Its 16 rates of abstraction are off threefold on average, which passed. Its 12 other rates are off twentyfold, and their changes between like cases by 106%, which missed. The worst are its only two of transition metals: Ti(NMe2)4 with NH3 is ten million times too slow, for no known reason, and Fe(CO)4 with H2, which changes spin, 20,000 times too fast. Its 20 activation energies are off by 7 kJ/mol (42%), which missed. In that order CCSD(T), which lacks that Ti case, is off by 6%, 16%, elevenfold, eightfold and 21%. Four more cases have no calculated rate. Nearly all the rates are of silanes and germanes, and none is of Mo, W, Ru, Rh or Ir, nor of an exchange between centres, a silylation, an addition to an oxo or a transfer of O.", "In 47 random cases with a rate, most of them small, a separate search from other random starts gave one over ten times higher in 1 (2%), by 300,000 times, and over ten times lower in 2.", "DFT refines only the potential's lowest saddle for a stage, unless that fails. ", "No site's model was checked against a measurement on a surface. So a small difference between two sites may be chance."], "molecules": {"Ru(dmbd)(CO)2": {"spin": "singlet", "charges_e": ["Ru +0.30"], "dipole_D": 3.22, "symmetry_number": 1}, "Si(NH2)4": {"spin": "singlet", "reacting_bonds": ["H–N 1.01 Å, order 0.95"], "dipole_D": 0.01, "symmetry_number": 4}, "RuH(NHSi(NH2)3)(dmbd)(CO)2": {"search": "This form is from a further search, which started from a like molecule's form. It's 41 kJ/mol under the first search's in ωB97M-V, from which the path was sought.", "spin": "singlet", "reacting_bonds": ["Ru–H 1.57 Å, order 0.87", "Ru–N 2.11 Å, order 0.54"], "charges_e": ["Ru +0.32"], "dipole_D": 3.16, "symmetry_number": 1}}, "the_parted_bond_in_the_product": "H–N 2.63 Å, order 0.00", "reaction_enthalpy_at_298_K_kJ_mol": {"ωB97M-V": -34.6, "PW6B95-D3(BJ)": -27.4, "PBE0-D3(BJ)": -23.3, "r²SCAN-D4": -37.3, "range": "14.0 kJ/mol, 46% of their mean size", "signs": "agree"}, "of_which_zero_point_kJ_mol": 2.0, "reaction_entropy_at_298_K_J_mol_K": -183.0, "ωB97M-V_reaction_free_energy_at_1_bar_kJ_mol": {"100 °C": 34.5, "200 °C": 54.0, "300 °C": 73.5, "400 °C": 92.9}, "paths": [{"whole_spin": "singlet", "tries": 300, "path": "The lowest found. A lower one may exist.", "stages": [{"imaginary_mode_cm-1": "1022i", "enthalpy_over_the_free_reactants_at_298_K_kJ_mol": {"ωB97M-V": 69.3, "PW6B95-D3(BJ)": 83.8, "PBE0-D3(BJ)": 76.5, "r²SCAN-D4": 69.6, "range": "14.5 kJ/mol, 19% of their mean size", "signs": "agree"}, "of_which_zero_point_kJ_mol": -7.6, "entropy_at_298_K_J_mol_K": -184.4, "parting": ["H–N 1.63 Å, order 0.21"], "forming": ["Ru–H 1.59 Å, order 0.63", "Ru–N 2.15 Å, order 0.56"], "charge_on_the_first_reactants_atoms_e": 0.21, "structure_Å": "Ru 0.00 0.00 0.00; C 1.04 1.54 -1.11; H 2.14 1.53 -1.16; H 0.62 2.52 -0.86; C 0.35 0.66 -2.01; C 1.10 -0.13 -3.05; H 2.16 -0.22 -2.78; H 0.69 -1.14 -3.19; H 1.05 0.39 -4.02; C -1.07 0.54 -1.80; C -1.62 1.29 -0.72; H -2.65 1.07 -0.44; H -1.32 2.33 -0.56; C -1.94 -0.39 -2.63; H -1.39 -1.27 -2.99; H -2.33 0.16 -3.50; H -2.80 -0.73 -2.03; C 1.54 -1.10 0.18; O 2.50 -1.73 0.21; C 0.16 0.92 1.76; O 0.18 1.37 2.80; N -1.39 -1.30 0.99; H -2.33 -1.24 0.63; H -0.61 -1.40 -0.44; Si -0.97 -2.75 1.78; N -2.47 -3.41 2.33; H -2.47 -4.32 2.77; H -3.13 -2.80 2.79; N -0.25 -4.07 0.93; H -0.79 -4.61 0.27; H 0.73 -4.05 0.69; N 0.29 -2.32 2.89; H 0.76 -3.05 3.40; H 0.17 -1.49 3.45"}], "lowest_complexes_found": [{"what": "the reactants' complex", "enthalpy_over_the_free_reactants_at_298_K_kJ_mol": {"ωB97M-V": -112.4, "PW6B95-D3(BJ)": -104.9, "PBE0-D3(BJ)": -111.5, "r²SCAN-D4": -111.6, "range": "7.5 kJ/mol, 7% of their mean size", "signs": "agree"}, "entropy_at_298_K_J_mol_K": -188.8, "parting": ["H–N 1.01 Å, order 0.92"], "forming": ["Ru–H 2.71 Å, order 0.04", "Ru–N 2.25 Å, order 0.38"], "charge_on_the_first_reactants_atoms_e": -0.15}]}], "rates": {"°C": [100, 200, 300, 400], "log10_rate_constant_cm3_per_molecule_and_s": {"ωB97M-V": [-25.5, -23.5, -22.2, -21.2], "PW6B95-D3(BJ)": [-27.6, -25.1, -23.5, -22.3], "PBE0-D3(BJ)": [-26.5, -24.3, -22.8, -21.7], "r²SCAN-D4": [-25.6, -23.6, -22.2, -21.2], "range": [2.1, 1.6, 1.3, 1.1]}, "ωB97M-V_log10_chance_per_collision": [-16.0, -14.0, -12.7, -11.7], "ωB97M-V_limited_at_300_°C_by": "a saddle", "ωB97M-V_tunnelling_factor_at_the_highest_saddle": [2.1, 1.6, 1.3, 1.2]}, "doubts": ["Some of these results are doubtful; see the notes after them."], "notes_on_the_results": {"doubts": ["In the product the new group has bent back and binds the metal again (Ru–N 2.18 Å, order 0.41), which lowers its enthalpy and entropy. A surface may not allow that, unless it's by a neighbouring group of the site itself.", "On the potential the singlet saddle's descent towards the products stops in a strained form, about 34 kJ/mol over them. The way between the two wasn't sought, so the barrier may be higher."]}, "run_times": ["search over shapes, conformers and spins, with the learned potential OrbMol-v2, 2 runs (13 to 21 atoms): 44 to 119 s each on 4 vCPUs (AMD EPYC).", "ωB97X-D3(BJ) relaxations and vibrations, and single points in four functionals, in PySCF, 2 runs (13 to 21 atoms): 249 to 2,797 s each on 8 vCPUs (AMD EPYC).", "search over shapes, conformers and spins, with the learned potential OrbMol-v2 (34 atoms): 293 s on 16 vCPUs (Intel Xeon).", "ωB97X-D3(BJ) relaxations and vibrations, and single points in four functionals, in PySCF, 3 runs (34 atoms): 5,409 to 8,072 s each on 32 vCPUs (AMD EPYC, Intel Xeon).", "search for a reaction's path, with the learned potential OrbMol-v2, 3 runs (34 atoms): 1,652 to 2,532 s each on 16 vCPUs (AMD EPYC).", "ωB97X-D3(BJ) saddle search and vibrations, and single points in four functionals, in PySCF (34 atoms): 4,087 s on 32 vCPUs (AMD EPYC).", "ωB97X-D3(BJ) relaxation of a complex, its vibrations, and single points in four functionals, in PySCF (34 atoms): 6,808 s on 32 vCPUs (AMD EPYC).", "search for forms with the ligands in other places, with the learned potential OrbMol-v2 (34 atoms): 170 s on 4 vCPUs (Intel Xeon)."]}